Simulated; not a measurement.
{"formula": "La6PtCl11", "space_group": "C2/m", "property": "orbital make-up of the electronic states", "method": {"name": "r²SCAN+rVV10, with Löwdin's projections of the states", "program": "our DFT code", "known_error": "In our tests on 61 crystals, our DFT code and VASP agreed within 0.05 eV on a centre and 1 point on a share nine times in ten, but another choice of orbitals often changes a share by 10 to 60% of itself, and typically moves a centre by 0.1 eV, or by 0.3 for an early metal's d and 0.7 for a metal's p."}, "notes": ["Our DFT code projects the states on free atoms' orbitals, made orthogonal by Löwdin's method, and our own script averages over energy, so counts and shares are approximate.", "A shell's centre is the mean energy of the middle 80% of its filled states, over all its element's atoms, and its marks are the means around their 10% and 90% points. Its count includes its share of the bonds, so a formally empty shell has one too.", "Energies are from the valence-band top, and states are counted down to −12 eV, or −17 for La 5d and Cl 3p. A shell may have gaps between its marks, so its centre is a mean and needn't be a level. Weight in a distant band can pull a mark far out, and the centre too.", "The shares of the highest filled and the lowest empty state are means over any states that are degenerate with them. Those within 0.3 eV can differ, since a flatter band nearby can outweigh that state.", "The rest of the states lies in shells that aren't named, such as most elements' outer s, or in no orbital, as between the atoms. Most metals' empty p shells aren't projected on, so their neighbours' counts and shares take in part of that weight.", "The d shell of La is wide enough to take in part of the neighbours' states, so its weight in the filled states can be too high.", "The f shell of La is empty in the free atom, so its count is mixed in from other states, and its weight in the filled states depends much on the projection.", "r²SCAN puts the empty f levels of La too low, so their share of the lowest empty states can be too high.", "These states are calculated without spin–orbit coupling, which would split Pt 5d.", "The remaining notes are on the crystal's structure and ground state.", "r²SCAN+rVV10 can choose the wrong magnetic order, or give one to a crystal that really has none."], "caution": "The crystal's structure or ground state is in some doubt; see the notes after the results.", "values": {"filled_shells": {"La 5d": {"electrons_per_atom": 1.7, "centre_eV": -3.9, "lower_mark_eV": -7.0, "upper_mark_eV": -0.4}, "La 4f": {"electrons_per_atom": 0.2, "centre_eV": -3.62, "lower_mark_eV": -6.3, "upper_mark_eV": -0.2}, "Pt 5d": {"electrons_per_atom": 8.6, "centre_eV": -3.95, "lower_mark_eV": -4.3, "upper_mark_eV": -3.7}, "Cl 3p": {"electrons_per_atom": 5.4, "centre_eV": -5.92, "lower_mark_eV": -7.1, "upper_mark_eV": -5.0}}, "shares_within_0.3_eV_of_the_valence_band_top_percent": {"La 5d": 64, "La 4f": 15, "Cl 3p": 4, "the rest": 16}, "shares_within_0.3_eV_of_the_conduction_band_bottom_percent": {"La 5d": 63, "La 4f": 20, "Cl 3p": 3, "Pt 5d": 1, "the rest": 14}, "shares_of_the_highest_filled_state_percent": {"La 5d": 69, "La 4f": 14, "Cl 3p": 4, "the rest": 13}, "shares_of_the_lowest_empty_state_percent": {"La 5d": 66, "La 4f": 16, "Cl 3p": 3, "Pt 5d": 1, "the rest": 15}}, "structure": {"cell": {"a": 10.416, "b": 12.867, "c": 7.495, "beta": 94.17}, "sites": [["La", "4i", 0.2034, 0, 0.2462], ["La", "8j", 0.1354, 0.1556, 0.7706], ["Pt", "2a", 0, 0, 0], ["Cl", "2c", 0, 0, 0.5], ["Cl", "4i", 0.3103, 0, 0.6353], ["Cl", "8j", 0.126, 0.2181, 0.3633], ["Cl", "8j", 0.1509, 0.3558, 0.9478]], "relaxed_in": "r²SCAN+rVV10", "starting_structure": "a guess, made by putting other elements into another crystal's structure, and relaxing or resizing it with learned potentials"}, "ground_state": {"method": "r²SCAN+rVV10", "program": "our DFT code", "energy_above_hull_meV_per_atom": 0, "magnetic_order": "antiferromagnetic", "kind_of_order_is_decided_in_this_method": false}, "notes_on_the_results": {"notes": ["The remaining notes are on the crystal's structure and ground state.", "The magnetic order is undecided, since the lowest states are too close to rank with confidence. Each spin is spread over several atoms or lies between them. The spin density's absolute value adds up to 1.17 μB per formula unit, and the moments within atomic spheres, without their signs, to 0.39. The state that counts as parallel spins has a net moment of 1.00 μB per formula unit.", "The ground state's band edges weren't searched for again with spin–orbit coupling, so its gap with that may be too wide.", "In r²SCAN+rVV10, a gap as narrow as this crystal's is often half the real one, or less."]}, "run_times": {"this_property": ["Our DFT code, r²SCAN+rVV10 single point with density of states (36 atoms, 48 k-points, 224-point k-mesh for the density of states, spin-polarised): 24 min on 16 vCPUs (Intel Xeon)."]}}